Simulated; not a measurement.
{"capacitor": "A film of wurtzite AlN (0001), 8 cation planes thick, at the polar bulk's lattice, between MoSi₂(110) electrodes, polarised upwards, with one N moved from the film's outermost layer into the electrode at the bottom face", "model": "It's a periodic stack at 0 K, which starts as one domain with abrupt, coherent interfaces, though the search may move their outermost anions. One slab of the electrode joins the film's top to the next image's bottom, which shorts the capacitor. The cell's area is 74.9 Å², each plane has 9 of the film's cations, and the electrodes are strained onto it. Unless a change is named, the film starts stoichiometric, in whole bilayers. Polarisation is counted from the flat, layered form's, so it points to the metal-polar face.", "method": "Plane-wave PAW DFT in VASP 6.6.1 at 520 eV, with 2 irreducible k-points, Gaussian smearing of 0.15 eV and no spin. For each face the learned potential PET-MAD proposed structures, from a basin-hopping search of the registry and the outermost atoms' places, at one orientation of the electrode. Where it found several low ones, they were ranked by three DFT steps each, in a film of 6 cation planes whose middle was held as in the bulk. The whole stack's atoms and its third cell vector were then relaxed in r²SCAN+rVV10, with PET-MAD proposing the steps. Every other method is a single point on that structure. In that relaxed stack PET-MAD tried 9 anions to take and 24 places for the atom. After three DFT steps its best starts had 0.00 eV, 0.19 eV and 0.04 eV over the one that was relaxed in r²SCAN+rVV10, as a neutral cell. The defect repeats every 75 Å² (1.3×10¹⁴ cm⁻²), with its nearest image 9.3 Å away. A defect can trade electrons with the electrodes, and a charged one is then a sheet of charge, which can cost more than a dilute one would. No atom enters or leaves the cell. Where atoms took each other's sites, the defect is given where it ended. The emptied site is carried with the cation planes beside it. The bands' shifts are those of the electrostatic potential at the cations. A barrier is the distance from the Fermi level to the film's band edge, extrapolated to its outermost cations along the straight line of the electrostatic potential at its middle's atoms, whose slope is the field. In a polar (001) fluorite that line is fitted with a tail from each face, which falls to 31% a plane, so its field is the one that the middle would have without the faces' distortions. r²SCAN+rVV10's edges are those of a crystal that repeats the film's middle, on a Γ-centred mesh and without spin–orbit coupling. A layer's offset is null where it lacks a fifth or more of the bulk's anions.", "known_errors": "These energies have no measured values to be checked against. Faces of nearly the same energy can have very different barriers, and the search can miss a lower one. Between HfO₂, Hf₀.₅Zr₀.₅O₂ and ZrO₂ on one electrode, beyond the usual shift between those films, 30% of the barriers differed by over 0.25 eV (14% of their mean), and the worst by 2.5 eV, which can reverse the change on switching. So such a difference may come from the face that was found, and not from the film or electrode.", "numerical_checks": "The relaxation took 4 DFT points, and left a largest force of 0.023 eV/Å. A single point with spin ended with no moment over 0.05 µB.", "the_film's_bulk": {"lattice": "stress-free", "atoms_in_its_cell": 4, "that_cell's_r²SCAN+rVV10_edges_A": [3.101, 3.101, 4.968], "angles_deg": [90.0, 90.0, 120.0], "gaps_eV": {"r²SCAN+rVV10": 4.93, "PBEsol": 4.22, "LDA": 4.32, "RPBE": 4.34, "TASK": 6.01, "HSE06": 5.67}, "the_polar_phase's_r²SCAN+rVV10_polarisation_across_the_film_uC_per_cm2": 135.2, "its_PBEsol_optical_permittivity": 4.7}, "the_electrodes": {"crystal": "tetragonal MoSi₂", "face": "MoSi₂(110)", "r²SCAN+rVV10_bulk_a_b_c_A": [3.198, 3.198, 7.811], "principal_strains_to_fit_the_film_percent": [3.1, 2.8], "atomic_planes": 5, "atoms_in_its_first_plane": {"Mo": 4, "Si": 8}}, "energy_to_make_it_eV": {"r²SCAN+rVV10": 3.6, "PBEsol": 3.11, "LDA": 3.19, "RPBE": 3.28, "the_methods_agree_in_sign": "yes", "PBEsol_on_a_finer_k-mesh": 3.17}, "without_the_defect": {"outcome": "It stays polar, with 100% of the bulk's polarisation across its middle.", "r²SCAN+rVV10_barriers_at_the_bottom_and_top_eV": {"for_electrons": [2.79, 2.72], "for_holes": [2.13, 2.21]}, "r²SCAN+rVV10_upward_field_MV_per_cm": -0.4}, "r²SCAN+rVV10_surroundings": {"the_emptied_site": {"height_above_the_bottom_cation_plane_A": -0.34, "its_nearest_atoms_before_A": "Si 1.80; Al 1.86; Al 1.87; Al 1.88; Al 2.86; N 2.92; N 2.93; N 2.95", "and_after_A": "Si 1.55; Al 1.87; Al 1.88; Al 1.89; Al 2.87; N 2.87; N 2.88; N 2.89"}, "the_moved_or_added_atom": {"height_above_the_bottom_cation_plane_A": -3.34, "its_nearest_atoms_A": "Si 1.74; Si 1.98; Mo 2.35; Mo 2.38; Mo 2.39; Si 2.77; N 2.97; Si 2.99", "Bader_charge_e": -1.81, "depth_past_the_electrode's_first_plane_of_metal_A": 0.66}, "electrons_that_the_electrode's_own_atoms_gain_at_the_bottom_and_top_by_Bader": [0.04, 0.05], "cation_planes_from_the_bottom": {"height_A": [0.0, 2.49, 4.98, 7.46, 9.94, 12.43, 14.92, 17.44], "cations'_offset_above_their_layer's_anions_A": [0.56, 0.59, 0.59, 0.59, 0.59, 0.59, 0.59, 0.62], "that_offset_in_the_bulk_A": [0.59, 0.59, 0.59, 0.59, 0.59, 0.59, 0.59, 0.59], "states_at_the_Fermi_level_per_eV_and_cation": [0.005, 0.00027, 2.7e-05, 1e-05, 4.6e-05, 0.0006, 0.0066, 0.021], "cations'_mean_Bader_charge_e": [2.35, 2.4, 2.4, 2.4, 2.4, 2.4, 2.4, 2.25], "that_offset_without_the_defect_A": [0.57, 0.59, 0.59, 0.59, 0.59, 0.59, 0.59, 0.62], "the_defect's_shift_of_the_bands_against_the_Fermi_level_eV": [-0.31, -0.26, -0.21, -0.16, -0.12, -0.07, -0.02, 0.01]}}, "r²SCAN+rVV10_structure": {"formula": "Al72N72Mo20Si40", "cell_A": [[9.302, 0.0, 0.0], [-4.651, 8.056, 0.0], [3.244, 0.531, 31.702]], "only_these_atoms_are_printed": "those within 4.5 Å of the defect", "the_emptied_site_x_y_z_A": [-1.43, 6.27, -0.34], "atoms_x_y_z_A": "Si 6.54 2.87 -7.33; Si 3.11 7.80 -5.25; Mo 3.05 2.19 -5.22; Si 3.02 4.70 -5.20; Si 5.28 0.74 -5.14; Si 0.67 3.58 -5.10; Mo 5.34 6.21 -5.08; Si 5.35 3.47 -5.05; Mo 7.64 2.30 -5.04; Si -1.54 4.95 -4.92; N 6.02 2.72 -3.34; Si 1.90 2.83 -3.11; Mo 6.68 0.44 -3.09; Mo 4.08 3.98 -2.93; Si -0.30 1.62 -2.92; Mo 1.93 0.30 -2.82; Mo -0.23 4.18 -2.79; Si 5.36 6.16 -2.28; Si 1.08 6.31 -2.27; Si 4.37 0.47 -2.26; Si 6.70 3.90 -2.25; Si -1.46 6.27 -1.89; N 3.30 3.62 -0.66; N 7.81 0.89 -0.63; N 1.65 0.89 -0.55; N 4.79 6.28 -0.54; N 0.12 3.60 -0.53; N 1.63 6.27 -0.53; N 4.72 0.91 -0.51; N 6.36 3.57 -0.51; Al 0.08 0.05 -0.06; Al -1.38 2.64 -0.01; Al 4.76 2.71 0.00; Al 6.32 0.03 0.02; Al 0.14 5.31 0.06; Al 3.15 0.07 0.07; Al -3.00 5.35 0.09; N 0.10 0.01 1.88; N -1.42 2.68 1.90; N 6.31 0.01 1.91; N -1.44 8.05 1.93; N 0.10 5.39 1.93; N -2.98 5.38 1.94; Al 1.64 0.92 2.46; Al 0.13 3.57 2.47; Al 4.75 6.29 2.48; Al 1.67 6.28 2.49; Al 4.77 0.91 2.50; Al 6.33 3.57 2.50; Al -1.44 6.27 2.53"}, "notes_on_the_results": {"doubts": ["In this stack, the bottom electrode's plane 1, counted from the film, rearranged, with atoms 0.9 Å (rms) from its crystal's sites.", "In the capacitor that it's compared with, the bottom electrode's plane 1, counted from the film, rearranged, with atoms 0.9 Å (rms) from its crystal's sites."]}, "run_times": ["r²SCAN+rVV10 relaxation of the film's bulk crystal in VASP (4 atoms): 126 s on 32 vCPUs (AMD EPYC).", "r²SCAN+rVV10, PBEsol, LDA, RPBE, TASK band edges of the film's bulk crystal in VASP (4 atoms): 22 s on 32 vCPUs (AMD EPYC).", "HSE06 band edges of the film's bulk crystal in VASP (4 atoms): 49 s on 32 vCPUs (AMD EPYC).", "r²SCAN+rVV10 Berry phases and PBEsol optical permittivity of the film's bulk crystal in VASP (4 atoms): 206 s on 32 vCPUs (Intel Xeon).", "r²SCAN+rVV10 relaxation of an electrode's bulk crystal in VASP (6 atoms): 698 s on 16 vCPUs (AMD EPYC).", "search for an interface's structure with the learned potential PET-MAD, 2 runs (132 atoms): 439 to 641 s each on 32 vCPUs (AMD EPYC, Intel Xeon).", "first relaxation of a capacitor with the learned potential PET-MAD, 5 runs (168 to 204 atoms): 22 to 25 s each on 8 vCPUs (AMD EPYC, Intel Xeon).", "r²SCAN+rVV10 relaxation of a capacitor in VASP, with steps from PET-MAD, 8 runs (168 to 204 atoms): 1,047 to 2,375 s each on 32 vCPUs (AMD EPYC, Intel Xeon).", "search for a defect's site with the learned potential PET-MAD, 2 runs (204 atoms): 287 to 316 s each on 32 vCPUs (AMD EPYC, Intel Xeon).", "r²SCAN+rVV10 single point of a capacitor in VASP, with Bader charges by critic2, 2 runs (204 atoms): 604 to 706 s each on 32 vCPUs (AMD EPYC).", "PBEsol, LDA, RPBE single points of a capacitor in VASP, 2 runs (204 atoms): 679 to 804 s each on 32 vCPUs (AMD EPYC).", "PBEsol single point of a capacitor in VASP, 2 runs (204 atoms): 538 to 716 s each on 32 vCPUs (AMD EPYC).", "r²SCAN+rVV10 single point of a capacitor with spin in VASP, 2 runs (204 atoms): 1,109 to 1,129 s each on 32 vCPUs (AMD EPYC).", "TASK single point of a capacitor in VASP (204 atoms): 653 s on 32 vCPUs (Intel Xeon).", "r²SCAN+rVV10 band edges and Berry phase of a crystal that repeats the film's middle in VASP (4 atoms): 67 s on 32 vCPUs (AMD EPYC)."]}